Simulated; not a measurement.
{"material": "P-3m1 Ce₂N₂Se(01-11) on R-3m KDyS₂(10-11)", "family": "junctions of semiconductors and insulators", "design": {"substrate": "KDyS2", "film": "Ce2N2Se", "fit": 1}, "method": "One abrupt interface between two stoichiometric slabs in vacuum, at 0 K, with the film strained to the substrate. Indices are on the axes of each space group's standard setting. Each crystal was relaxed beforehand in r²SCAN+rVV10 in VASP. The learned potential PET-MAD ranked its faces and endings, and with D3 chose the arrangement, and but for magnetic metals and some other magnets set the film's thinning and inner displacements and each slab's far face, which DFT holds as they are. r²SCAN+rVV10 in our DFT code (PAW, 480 eV, dipole correction) relaxed up to 6 Å on each side of the interface, and the same atoms of each slab alone, for up to three pairs of endings. The values are those of the pair with the highest work of separation less the cost of its two cuts, which is the potential's less what the bare slabs gain in DFT. Band edges are those of the unstrained bulk crystals in HSE06, plus any spin–orbit shift from r²SCAN in VASP, lined up by the atoms' potentials in each slab's middle, and followed to the interface along any field there.", "check_against_measurements": {"summary": "The valence offsets were compared with published measurements on 103 pairs, whatever face was measured, and the conduction offsets on 40, many of them derived from measured gaps. They were 0.91 and 0.93 eV off (root mean square). Half of the valence offsets were within 0.38 eV, but 19 missed by over 1 eV, and the worst by 3.9 eV. Sorted afterwards, those with a face that is said to be made neutral by a partly filled plane, or with a warning of a field, did no better than predicting no change, and those with a gap of over 6 eV were about 1.2 eV off. The work and the dipole are unchecked. About a fifth of the library was added after this comparison: most of its magnets, ordered alloys and semimetals, every crystal of over 24 atoms, and those with Pr, Nd or a noble gas.", "properties": {"valence offset": {"bar": "missed, with a mean error in a change of 0.92 eV, against a bar of 0.35 and 1.76 for predicting no change", "least_change_taken_as_resolved": "0.95 eV"}, "conduction offset": {"bar": "missed, with a mean error in a change of 0.70 eV, against a bar of 0.35 and 1.42 for predicting no change", "least_change_taken_as_resolved": "0.95 eV"}}}, "known_limit": "Where our DFT code holds a lanthanide's 4f shell in the core, it uses pslibrary's PAW files with an added f projector. That projector was set by agreement with VASP, so a repeat in VASP isn't wholly independent.", "warnings": ["The 4f electrons of Dy are held in the core, as for a trivalent atom, by pslibrary's PAW files with an added f projector that was set by agreement with VASP.", "Nothing tests how far the two crystals would react in time, or whether this interface could be grown. Other faces, endings or oxygen contents can give very different values."], "caution": "Some of these results are doubtful; see the notes after them.", "substrate": {"formula": "KDyS2", "space_group": "R-3m", "lattice_lengths_A": [4.018, 4.018, 21.822], "face": "(10-11)", "cells_in_the_ending": 2, "outer_planes_before_relaxing": "K, S₂ at 0.8 Å, Dy₂ at 1.7 Å, S₂ at 2.6 Å", "on_the_relaxed_bare_face": "each element's outermost atom lies at a depth of 0.0 Å for K, 0.9 Å for S and 2.0 Å for Dy", "hse06_gap_eV": 3.16, "r2scan_rvv10_gap_without_spin_orbit_coupling_eV": 2.63, "spin_orbit_coupling_included": true, "bare_ionisation_energy_eV": 5.05, "bare_electron_affinity_eV": 1.89}, "film": {"formula": "Ce2N2Se", "space_group": "P-3m1", "lattice_lengths_A": [3.918, 3.918, 6.964], "face": "(01-11)", "cells_in_the_ending": 1, "outer_planes_before_relaxing": "N, Ce₂Se at 0.9 Å, N at 1.8 Å", "on_the_relaxed_bare_face": "each element's outermost atom lies at a depth of 0.0 Å for N, 0.5 Å for Se and 0.6 Å for Ce", "note": "The lattice lengths are the unstrained crystal's, and the bare levels the strained film's.", "hse06_gap_eV": 1.87, "r2scan_rvv10_gap_without_spin_orbit_coupling_eV": 1.09, "spin_orbit_coupling_included": true, "bare_ionisation_energy_eV": 5.28, "bare_electron_affinity_eV": 3.4}, "fit": "2 cells of Ce₂N₂Se(01-11) on 2 of KDyS₂(10-11), with [2-1-10] along [01-1-1], in 59.2 Å² and 128 atoms; the film is strained by +0.7% and −3.1% in the plane and +1.1% along its normal", "values": {"valence_offset_eV": 0.21, "conduction_offset_eV": -1.08, "work_of_separation_J_per_m2": 0.76, "shortest_distance_across_A": 2.41, "interface_dipole_eV": 0.44, "alignment": "straddling (type I), with the lower conduction edge in Ce₂N₂Se and the higher valence edge in Ce₂N₂Se"}, "standard_errors": {}, "definitions": {"valence_offset_eV": "The film's valence edge less the substrate's.", "conduction_offset_eV": "The film's conduction edge less the substrate's.", "work_of_separation_J_per_m2": "The energy to part the interface into two relaxed slabs, with the film still strained.", "shortest_distance_across_A": "The shortest distance between an atom of the substrate and one of the film.", "interface_dipole_eV": "How far joining raises the film's levels against the substrate's, from where a common vacuum level puts them."}, "search": ["the learned potential PET-MAD, with D3's dispersion, relaxed 32 placings, and has a work of separation of 0.89 J/m² for this one", "KDyS₂(10-11) is made neutral by a partly filled outer plane, and ends, before relaxing and in 2 cells of its face, in K, S₂ at 0.8 Å, Dy₂ at 1.7 Å, S₂ at 2.6 Å", "Ce₂N₂Se ends, before relaxing and in one cell of its face, in N, Ce₂Se at 0.9 Å, N at 1.8 Å", "the potential has no spin, and was given Y in place of Dy"], "other_endings": [], "bonding": "shortest distance across 2.41 Å (N–Dy, the film's atom first); contacts within 1.17 times their covalent radii and 0.7 Å of both atoms' shortest: N–Dy 1.7 per nm² at 2.41 Å, Ce–S 3.4 per nm² at 2.78–2.86 Å, Se–K 3.4 per nm² at 2.98–3.50 Å, Se–Dy 1.7 per nm² at 3.13 Å, Ce–K 1.7 per nm² at 3.32 Å", "structure": {"cell_A": [[-2.009, 7.366, 0.0], [-8.037, 0.0, 0.0], [0.0, 0.0, 60.48]], "symbols": "K S S Dy Dy S S K K S S Dy Dy S S K K S S Dy Dy S S K K S S Dy Dy S S K K S S Dy Dy S S K K S S Dy Dy S S K N Ce Se Ce N N Ce Se Ce N N Ce Se Ce N N Ce Se Ce N N Ce Se Ce N N Ce Se Ce N N Ce Se Ce N N Ce Se Ce N N Ce Se Ce N N Ce Se Ce N N Ce Se Ce N N Ce Se Ce N N Ce Se Ce N N Ce Se Ce N N Ce Se Ce N N Ce Se Ce N", "substrate_atoms": 48, "positions_from_the_learned_potential_A": [[-6.05, 4.33, 7.84], [-4.05, 6.45, 8.72], [-8.0, 6.51, 8.68], [-8.05, 0.42, 9.75], [-4.0, 0.5, 9.8], [-6.05, 2.29, 10.48], [-1.99, 2.23, 10.54], [-3.98, 4.55, 11.26], [-8.08, 4.57, 11.24], [-2.0, 6.88, 12.24], [-6.04, 6.88, 12.25], [-6.03, 1.24, 13.07], [-2.01, 1.22, 13.08], [-4.02, 2.86, 14.0], [-8.04, 2.86, 14.0], [-2.01, 5.17, 14.8], [-6.03, 5.17, 14.8], [-6.03, 0.12, 15.61], [-2.01, 0.12, 15.61], [-4.02, 1.76, 16.52], [-8.04, 1.76, 16.52], [-2.01, 3.41, 17.43], [-6.03, 3.41, 17.43], [-8.04, 5.72, 18.24], [-4.02, 5.72, 18.24], [-4.02, 0.67, 19.05], [-8.04, 0.67, 19.05], [-2.01, 2.31, 19.96], [-6.03, 2.31, 19.96], [-8.04, 3.96, 20.87], [-4.02, 3.96, 20.87], [-6.03, 6.27, 21.68], [-2.01, 6.27, 21.68], [-2.01, 1.21, 22.48], [-6.03, 1.21, 22.48], [-8.05, 2.86, 23.45], [-4.01, 2.89, 23.41], [-6.05, 4.52, 24.31], [-1.99, 4.49, 24.32], [-3.94, 6.84, 25.04], [-8.14, 6.8, 25.14], [-8.04, 1.74, 26.01], [-4.01, 1.78, 25.85], [-6.03, 3.36, 26.82], [-2.0, 3.4, 27.02], [-4.05, 5.03, 27.44], [-8.03, 4.98, 27.77], [-6.05, 7.14, 27.85], [-4.39, 4.76, 52.64], [-3.9, 6.85, 52.05], [-9.07, 5.57, 52.12], [-5.28, 0.59, 51.72], [-5.88, 6.34, 50.92], [-3.34, 6.96, 49.81], [-1.85, 5.37, 49.02], [-6.11, 0.39, 48.86], [-5.34, 6.45, 48.72], [-3.84, 4.86, 47.97], [-9.39, 5.48, 46.71], [-6.9, 0.25, 45.89], [-6.14, 6.26, 45.81], [-3.36, 4.92, 45.72], [-2.89, 7.05, 44.9], [-6.43, 0.31, 43.63], [-6.96, 6.13, 42.81], [-4.19, 4.78, 42.72], [-2.42, 7.11, 42.63], [-8.98, 5.56, 41.82], [-6.5, 6.18, 40.54], [-5.02, 4.64, 39.72], [-3.25, 6.97, 39.64], [-8.51, 5.62, 39.55], [-6.02, 0.39, 38.73], [-4.55, 4.7, 37.46], [-4.07, 6.83, 36.64], [-9.34, 5.48, 36.55], [-5.56, 0.45, 36.46], [-6.08, 6.27, 35.65], [-3.57, 6.87, 34.38], [-2.1, 5.27, 33.58], [-6.37, 0.3, 33.43], [-5.58, 6.36, 33.38], [-4.1, 4.72, 32.55], [-1.59, 5.33, 31.26], [-7.26, 0.08, 30.53], [-5.54, 2.4, 29.68], [-3.63, 4.88, 30.19], [-3.2, 7.01, 29.78], [-3.39, 1.08, 52.64], [-2.89, 3.17, 52.05], [-8.06, 1.89, 52.12], [-6.29, 4.27, 51.72], [-4.88, 2.66, 50.92], [-2.34, 3.28, 49.81], [-0.84, 1.69, 49.02], [-7.12, 4.07, 48.86], [-4.34, 2.77, 48.72], [-2.83, 1.18, 47.97], [-8.38, 1.79, 46.71], [-7.91, 3.93, 45.89], [-5.13, 2.58, 45.81], [-2.36, 1.23, 45.72], [-1.88, 3.36, 44.9], [-7.44, 3.99, 43.63], [-5.96, 2.44, 42.81], [-3.18, 1.09, 42.72], [-1.41, 3.43, 42.63], [-7.97, 1.88, 41.82], [-5.49, 2.5, 40.54], [-4.01, 0.96, 39.72], [-2.24, 3.29, 39.64], [-7.5, 1.94, 39.55], [-7.03, 4.07, 38.73], [-3.54, 1.01, 37.46], [-3.07, 3.15, 36.64], [-8.33, 1.8, 36.55], [-6.56, 4.13, 36.46], [-5.08, 2.58, 35.65], [-2.58, 3.22, 34.41], [-1.07, 1.62, 33.63], [-7.35, 3.99, 33.46], [-4.6, 2.7, 33.39], [-3.09, 1.14, 32.61], [-0.57, 1.76, 31.37], [-8.19, 3.83, 30.42], [-6.38, 6.18, 30.62], [-2.56, 1.23, 30.41], [-2.08, 3.16, 29.38]], "relaxed_positions_A": [[-6.05, 4.33, 7.84], [-4.05, 6.45, 8.72], [-8.0, 6.51, 8.68], [-8.05, 0.42, 9.75], [-4.0, 0.5, 9.8], [-6.05, 2.29, 10.48], [-1.99, 2.23, 10.54], [-3.98, 4.55, 11.26], [-8.08, 4.57, 11.24], [-2.0, 6.88, 12.24], [-6.04, 6.88, 12.25], [-6.03, 1.24, 13.07], [-2.01, 1.22, 13.08], [-4.02, 2.86, 14.0], [-8.04, 2.86, 14.0], [-2.01, 5.17, 14.8], [-6.03, 5.17, 14.8], [-6.03, 0.12, 15.61], [-2.01, 0.12, 15.61], [-4.02, 1.76, 16.52], [-8.04, 1.76, 16.52], [-2.01, 3.41, 17.43], [-6.03, 3.41, 17.43], [-8.04, 5.72, 18.24], [-4.02, 5.72, 18.24], [-4.02, 0.67, 19.05], [-8.04, 0.67, 19.05], [-2.01, 2.31, 19.96], [-6.03, 2.31, 19.96], [-8.04, 3.96, 20.87], [-4.02, 3.96, 20.87], [-6.03, 6.27, 21.68], [-2.01, 6.27, 21.68], [-2.01, 1.21, 22.48], [-6.03, 1.21, 22.48], [-8.05, 2.86, 23.42], [-4.01, 2.88, 23.37], [-6.05, 4.52, 24.32], [-2.0, 4.48, 24.32], [-3.93, 6.84, 25.02], [-8.15, 6.8, 25.11], [-8.05, 1.75, 26.0], [-4.0, 1.79, 25.85], [-6.03, 3.37, 26.76], [-2.02, 3.4, 26.98], [-4.06, 5.05, 27.45], [-8.04, 4.97, 27.77], [-6.1, 7.14, 27.82], [-4.34, 4.72, 52.66], [-3.85, 6.82, 52.07], [-9.01, 5.54, 52.14], [-5.23, 0.55, 51.74], [-5.83, 6.31, 50.94], [-3.29, 6.92, 49.83], [-1.8, 5.33, 49.04], [-6.06, 0.35, 48.88], [-5.29, 6.42, 48.74], [-3.78, 4.82, 47.99], [-9.33, 5.44, 46.73], [-6.85, 0.21, 45.91], [-6.09, 6.23, 45.83], [-3.31, 4.88, 45.74], [-2.83, 7.01, 44.92], [-6.38, 0.27, 43.65], [-6.91, 6.09, 42.83], [-4.14, 4.74, 42.74], [-2.37, 7.07, 42.65], [-8.92, 5.52, 41.84], [-6.44, 6.15, 40.56], [-4.96, 4.6, 39.74], [-3.19, 6.93, 39.66], [-8.46, 5.58, 39.57], [-5.97, 0.35, 38.75], [-4.5, 4.66, 37.48], [-4.02, 6.8, 36.66], [-9.28, 5.45, 36.57], [-5.5, 0.41, 36.48], [-6.03, 6.23, 35.67], [-3.53, 6.84, 34.39], [-2.09, 5.23, 33.55], [-6.34, 0.27, 33.45], [-5.53, 6.32, 33.39], [-4.07, 4.68, 32.56], [-1.58, 5.29, 31.26], [-7.26, 0.05, 30.56], [-5.54, 2.36, 29.68], [-3.61, 4.83, 30.18], [-3.19, 6.97, 29.82], [-3.34, 1.04, 52.66], [-2.84, 3.13, 52.07], [-8.01, 1.85, 52.14], [-6.23, 4.23, 51.74], [-4.83, 2.63, 50.94], [-2.28, 3.24, 49.83], [-0.79, 1.65, 49.04], [-7.06, 4.03, 48.88], [-4.28, 2.73, 48.74], [-2.78, 1.14, 47.99], [-8.33, 1.76, 46.73], [-7.86, 3.9, 45.91], [-5.08, 2.54, 45.83], [-2.3, 1.2, 45.74], [-1.83, 3.33, 44.92], [-7.39, 3.95, 43.65], [-5.91, 2.41, 42.83], [-3.13, 1.06, 42.74], [-1.36, 3.39, 42.65], [-7.92, 1.84, 41.84], [-5.44, 2.46, 40.56], [-3.96, 0.92, 39.74], [-2.19, 3.25, 39.66], [-7.45, 1.9, 39.57], [-6.98, 4.03, 38.75], [-3.49, 0.98, 37.48], [-3.02, 3.11, 36.66], [-8.28, 1.76, 36.57], [-6.51, 4.1, 36.48], [-5.03, 2.55, 35.67], [-2.55, 3.18, 34.42], [-1.06, 1.59, 33.61], [-7.32, 3.95, 33.47], [-4.55, 2.66, 33.42], [-3.07, 1.11, 32.63], [-0.56, 1.74, 31.36], [-8.2, 3.79, 30.37], [-6.37, 6.14, 30.62], [-2.56, 1.19, 30.41], [-2.09, 3.14, 29.37]], "largest_force_eV_per_A": 0.077}, "notes_on_the_results": {"warnings": ["KDyS₂'s bare levels, and so the dipole, are those of its partly filled plane, and may be far from a real surface's. So may the line-up, where the crystals hardly bond."]}, "run_times": ["structure search with the learned potential PET-MAD and D3 (128 atoms): 179 s on 16 vCPUs (Intel Xeon).", "r²SCAN+rVV10 potentials and edges of a bulk crystal in our DFT code (4 atoms): 7 s on 16 vCPUs (AMD EPYC).", "HSE06 band edges of a bulk crystal in our DFT code, 2 runs (4 to 5 atoms): 28 to 57 s each on 16 vCPUs (AMD EPYC).", "r²SCAN+rVV10 potentials and edges of a bulk crystal in our DFT code (5 atoms): 4 s on 16 vCPUs (AMD EPYC).", "r²SCAN+rVV10 relaxation of a slab in our DFT code, 3 runs (80 to 128 atoms): 796 to 4,504 s each on 16 vCPUs (Intel Xeon).", "r²SCAN+rVV10 single point of a slab in our DFT code, 2 runs (80 to 128 atoms): 891 to 13,258 s each on 16 vCPUs (Intel Xeon).", "r²SCAN+rVV10 relaxation of a slab in our DFT code (48 atoms): 50 s on 16 vCPUs (Intel Xeon).", "r²SCAN+rVV10 single point of a slab in our DFT code (48 atoms): 105 s on 16 vCPUs (Intel Xeon)."]}